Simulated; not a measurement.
{"material": "Fm-3m SrSe(100) on P-4m2 InGaAs₂(100) [zincblende (110)]", "family": "junctions of semiconductors and insulators", "design": {"substrate": "InGaAs2", "film": "SrSe", "fit": 1}, "method": "One abrupt interface between two stoichiometric slabs in vacuum, at 0 K, with the film strained to the substrate. Indices are on the axes of each space group's standard setting. Each crystal was relaxed beforehand in r²SCAN+rVV10 in VASP. The learned potential PET-MAD ranked its faces and endings, and with D3 chose the arrangement, and but for magnetic metals and some other magnets set the film's thinning and inner displacements and each slab's far face, which DFT holds as they are. r²SCAN+rVV10 in our DFT code (PAW, 480 eV, dipole correction) relaxed up to 6 Å on each side of the interface, and the same atoms of each slab alone, for up to three pairs of endings. The values are those of the pair with the highest work of separation less the cost of its two cuts, which is the potential's less what the bare slabs gain in DFT. Band edges are those of the unstrained bulk crystals in HSE06, plus any spin–orbit shift from r²SCAN in VASP, lined up by the atoms' potentials in each slab's middle, and followed to the interface along any field there.", "check_against_measurements": {"summary": "The valence offsets were compared with published measurements on 103 pairs, whatever face was measured, and the conduction offsets on 40, many of them derived from measured gaps. They were 0.91 and 0.93 eV off (root mean square). Half of the valence offsets were within 0.38 eV, but 19 missed by over 1 eV, and the worst by 3.9 eV. Sorted afterwards, those with a face that is said to be made neutral by a partly filled plane, or with a warning of a field, did no better than predicting no change, and those with a gap of over 6 eV were about 1.2 eV off. The work and the dipole are unchecked. About a fifth of the library was added after this comparison: most of its magnets, ordered alloys and semimetals, every crystal of over 24 atoms, and those with Pr, Nd or a noble gas.", "properties": {"valence offset": {"bar": "missed, with a mean error in a change of 0.92 eV, against a bar of 0.35 and 1.76 for predicting no change", "least_change_taken_as_resolved": "0.95 eV"}, "conduction offset": {"bar": "missed, with a mean error in a change of 0.70 eV, against a bar of 0.35 and 1.42 for predicting no change", "least_change_taken_as_resolved": "0.95 eV"}}}, "known_limit": "Our DFT code often warns that a k-mesh, which is shifted off Γ, lacks the crystal's symmetry. For 107 bulk crystals with that warning, the HSE06 gaps were within 0.1 eV of VASP's. Its effect on the slabs is untested.", "warnings": ["Under this face, InGaAs₂'s ordered cell has planes with unlike shares of In and Ga, where a random alloy's are alike. So its bare levels and the values belong to this ordering and ending, and needn't be the alloy's.", "InGaAs₂ is a small ordered cell, which stands for a crystal whose mixed atoms are usually disordered. Its gap and band edges may differ from a random one's by a few tenths of an eV.", "Nothing tests how far the two crystals would react in time, or whether this interface could be grown. Other faces, endings or oxygen contents can give very different values."], "substrate": {"formula": "InGaAs2", "space_group": "P-4m2", "lattice_lengths_A": [4.129, 4.129, 5.929], "face": "(100)", "cells_in_the_ending": 1, "outer_planes_before_relaxing": "InAs, GaAs at 2.1 Å", "on_the_relaxed_bare_face": "each element's outermost atom lies at a depth of 0.0 Å for As, 0.6 Å for In and 2.2 Å for Ga", "hse06_gap_eV": 0.56, "r2scan_rvv10_gap_without_spin_orbit_coupling_eV": 0.33, "spin_orbit_coupling_included": true, "bare_ionisation_energy_eV": 4.94, "bare_electron_affinity_eV": 4.38}, "film": {"formula": "SrSe", "space_group": "Fm-3m", "lattice_lengths_A": [6.251, 6.251, 6.251], "face": "(100)", "cells_in_the_ending": 1, "outer_planes_before_relaxing": "SrSe, SrSe at 3.1 Å", "on_the_relaxed_bare_face": "each element's outermost atom lies at a depth of 0.0 Å for Se and 0.1 Å for Sr", "note": "The lattice lengths are the unstrained crystal's, and the bare levels the strained film's.", "hse06_gap_eV": 2.94, "r2scan_rvv10_gap_without_spin_orbit_coupling_eV": 2.6, "spin_orbit_coupling_included": true, "bare_ionisation_energy_eV": 5.0, "bare_electron_affinity_eV": 2.06}, "fit": "6 cells of SrSe(100) on 5 of InGaAs₂(100), with [01-3] along [02-1], in 122.4 Å² and 192 atoms; the film is strained by +4.4% and +0.0% in the plane and −0.5% along its normal", "values": {"valence_offset_eV": -1.17, "conduction_offset_eV": 1.21, "work_of_separation_J_per_m2": 0.39, "shortest_distance_across_A": 2.8, "interface_dipole_eV": -1.11, "alignment": "straddling (type I), with the lower conduction edge in InGaAs₂ and the higher valence edge in InGaAs₂"}, "standard_errors": {}, "definitions": {"valence_offset_eV": "The film's valence edge less the substrate's.", "conduction_offset_eV": "The film's conduction edge less the substrate's.", "work_of_separation_J_per_m2": "The energy to part the interface into two relaxed slabs, with the film still strained.", "shortest_distance_across_A": "The shortest distance between an atom of the substrate and one of the film.", "interface_dipole_eV": "How far joining raises the film's levels against the substrate's, from where a common vacuum level puts them."}, "search": ["the learned potential PET-MAD, with D3's dispersion, relaxed 32 placings of 2 pairs of endings, and has a work of separation of 0.35 J/m² for this one", "InGaAs₂ ends, before relaxing and in one cell of its face, in InAs, GaAs at 2.1 Å", "SrSe ends, before relaxing and in one cell of its face, in SrSe, SrSe at 3.1 Å", "InGaAs₂'s indices are on its ordered cell's axes, and its (100) is the (110) face of its parent zincblende"], "other_endings": ["in the same DFT with InGaAs₂ ending in GaAs, InAs at 2.1 Å, which ranks 0.08 J/m² behind: valence offset −0.73 eV, conduction offset +1.65 eV, dipole −0.91 eV and work of separation 0.31 J/m², with a bare ionisation energy of 5.18 eV for InGaAs₂ and Se–Ga nearest across (its joined cell's furthest atom, of Ga, moved 0.71 Å)"], "bonding": "shortest distance across 2.80 Å (Se–In, the film's atom first); contacts within 1.17 times their covalent radii and 0.7 Å of both atoms' shortest: Se–In 1.6 per nm² at 2.80–2.94 Å, Sr–As 4.1 per nm² at 3.06–3.50 Å, Sr–In 1.6 per nm² at 3.71 Å", "structure": {"cell_A": [[-8.257, 5.929, 0.0], [-4.129, -11.858, 0.0], [0.0, 0.0, 56.0]], "symbols": "Ga As In As Ga As In As Ga As In As Ga As In As Ga As In As Ga As In As Ga As In As Ga As In As Ga As In As Ga As In As Ga As In As Ga As In As Ga As In As Ga As In As Ga As In As Ga As In As Ga As In As Ga As In As Ga As In As Ga As In As Ga As In As Ga As In As Ga As In As Ga As In As Ga As In As Ga As In As Ga As In As Ga As In As Ga As In As Ga As In As Sr Se Sr Se Sr Se Sr Se Sr Se Sr Se Sr Se Sr Se Sr Se Sr Se Sr Se Sr Se Sr Se Sr Se Sr Se Sr Se Sr Se Sr Se Sr Se Sr Se Sr Se Sr Se Sr Se Sr Se Sr Se Sr Se Sr Se Sr Se Sr Se Sr Se Sr Se Sr Se Sr Se Sr Se Sr Se Sr Se", "substrate_atoms": 120, "positions_from_the_learned_potential_A": [[-6.2, -3.36, 8.0], [-8.26, -4.46, 7.23], [-8.26, -5.9, 9.46], [-6.19, -1.58, 9.66], [-6.19, -2.98, 11.7], [-8.26, -4.36, 11.63], [-8.26, -5.93, 13.74], [-6.19, -1.6, 13.74], [-6.19, -2.96, 15.8], [-8.26, -4.33, 15.8], [-8.26, -5.93, 17.86], [-6.19, -1.6, 17.86], [-6.19, -2.96, 19.93], [-8.26, -4.33, 19.93], [-8.26, -5.93, 21.99], [-6.19, -1.6, 21.99], [-6.19, -2.96, 24.06], [-8.26, -4.33, 24.06], [-8.26, -5.84, 26.21], [-6.21, -1.65, 26.13], [-6.15, -2.98, 28.23], [-8.26, -4.35, 28.43], [-8.36, -6.37, 30.23], [-6.1, -1.76, 30.35], [-6.2, 2.57, 8.0], [-8.26, 1.47, 7.23], [-8.26, 0.03, 9.46], [-6.19, 4.35, 9.66], [-6.19, 2.94, 11.7], [-8.26, 1.56, 11.63], [-8.26, 0.0, 13.74], [-6.19, 4.33, 13.74], [-6.19, 2.96, 15.8], [-8.26, 1.6, 15.8], [-8.26, 0.0, 17.86], [-6.19, 4.33, 17.86], [-6.19, 2.96, 19.93], [-8.26, 1.6, 19.93], [-8.26, 0.0, 21.99], [-6.19, 4.33, 21.99], [-6.19, 2.96, 24.06], [-8.26, 1.6, 24.06], [-8.26, -0.02, 26.09], [-6.18, 4.37, 26.08], [-6.27, 3.01, 28.1], [-8.27, 1.61, 28.16], [-8.18, -0.34, 29.85], [-6.36, 4.05, 30.3], [-2.07, -3.36, 8.0], [-4.13, -4.46, 7.23], [-4.13, -5.9, 9.46], [-2.07, -1.58, 9.66], [-2.06, -2.98, 11.7], [-4.13, -4.36, 11.63], [-4.13, -5.93, 13.74], [-2.06, -1.6, 13.74], [-2.06, -2.96, 15.8], [-4.13, -4.33, 15.8], [-4.13, -5.93, 17.86], [-2.06, -1.6, 17.86], [-2.06, -2.96, 19.93], [-4.13, -4.33, 19.93], [-4.13, -5.93, 21.99], [-2.06, -1.6, 21.99], [-2.06, -2.96, 24.06], [-4.13, -4.33, 24.06], [-4.11, -5.92, 26.14], [-2.07, -1.6, 26.12], [-2.11, -2.97, 28.19], [-4.12, -4.38, 28.27], [-4.21, -6.02, 30.31], [-2.12, -1.74, 30.34], [-6.2, -9.29, 8.0], [-4.13, 1.47, 7.23], [-4.13, 0.03, 9.46], [-6.19, -7.51, 9.66], [-6.19, -8.91, 11.7], [-4.13, 1.56, 11.63], [-4.13, 0.0, 13.74], [-6.19, -7.53, 13.74], [-6.19, -8.89, 15.8], [-4.13, 1.6, 15.8], [-4.13, 0.0, 17.86], [-6.19, -7.53, 17.86], [-6.19, -8.89, 19.93], [-4.13, 1.6, 19.93], [-4.13, 0.0, 21.99], [-6.19, -7.53, 21.99], [-6.19, -8.89, 24.06], [-4.13, 1.6, 24.06], [-4.16, -0.02, 26.1], [-6.21, -7.47, 26.07], [-6.19, -8.82, 28.11], [-4.16, 1.71, 28.11], [-4.09, -0.21, 29.77], [-6.17, -7.74, 30.27], [-10.33, -3.36, 8.0], [-4.13, -10.39, 7.23], [-4.13, -11.83, 9.46], [-10.32, -1.58, 9.66], [-10.32, -2.98, 11.7], [-4.13, -10.29, 11.63], [0.0, 0.0, 13.74], [-10.32, -1.6, 13.74], [-10.32, -2.96, 15.8], [-4.13, -10.26, 15.8], [0.0, 0.0, 17.86], [-10.32, -1.6, 17.86], [-10.32, -2.96, 19.93], [-4.13, -10.26, 19.93], [0.0, 0.0, 21.99], [-10.32, -1.6, 21.99], [-10.32, -2.96, 24.06], [-4.13, -10.26, 24.06], [-4.13, -11.85, 26.1], [-10.32, -1.62, 26.13], [-10.25, -2.86, 28.29], [-4.1, -10.15, 28.15], [-8.33, 5.57, 29.64], [-10.28, -1.67, 30.47], [-11.24, -2.82, 48.69], [-8.14, -3.81, 48.77], [-8.13, -3.81, 45.67], [-11.24, -2.82, 45.65], [-11.24, -2.82, 42.56], [-8.14, -3.81, 42.56], [-8.14, -3.81, 39.45], [-11.24, -2.82, 39.45], [-11.25, -2.85, 36.39], [-8.09, -3.77, 36.29], [-8.29, -3.54, 33.13], [-3.1, -8.9, 33.43], [-9.17, 3.11, 48.69], [-6.08, 2.12, 48.77], [-6.07, 2.12, 45.67], [-9.17, 3.11, 45.65], [-9.17, 3.11, 42.56], [-6.08, 2.12, 42.56], [-6.08, 2.12, 39.45], [-9.17, 3.11, 39.45], [-9.17, 3.08, 36.37], [-6.03, 2.18, 36.34], [-6.1, 2.22, 33.21], [-9.12, 3.02, 33.4], [-2.98, 1.13, 48.69], [-12.27, -5.78, 48.77], [-12.26, -5.78, 45.67], [-2.98, 1.14, 45.65], [-2.98, 1.13, 42.56], [-12.27, -5.78, 42.56], [-12.27, -5.78, 39.45], [-2.98, 1.13, 39.45], [-3.02, 1.1, 36.29], [-12.28, -5.82, 36.38], [-12.32, -5.88, 33.33], [-3.08, 1.07, 33.14], [-9.17, -6.77, 48.69], [-6.08, -7.76, 48.77], [-6.07, -7.76, 45.67], [-9.17, -6.77, 45.65], [-9.17, -6.77, 42.56], [-6.08, -7.76, 42.56], [-6.08, -7.76, 39.45], [-9.17, -6.77, 39.45], [-9.13, -6.71, 36.31], [-6.1, -7.76, 36.37], [-6.04, -7.89, 33.31], [-8.97, -6.53, 33.2], [-5.04, -4.8, 48.69], [-10.2, 0.15, 48.77], [-10.2, 0.15, 45.67], [-5.05, -4.79, 45.65], [-5.05, -4.8, 42.56], [-10.21, 0.15, 42.56], [-10.21, 0.15, 39.45], [-5.05, -4.8, 39.45], [-5.03, -4.81, 36.29], [-10.25, 0.12, 36.39], [-10.14, 0.09, 33.33], [-4.86, -4.92, 32.87], [-7.11, -0.84, 48.69], [-4.01, -1.83, 48.77], [-4.0, -1.83, 45.67], [-7.11, -0.84, 45.65], [-7.11, -0.84, 42.56], [-4.01, -1.83, 42.56], [-4.01, -1.83, 39.45], [-7.11, -0.84, 39.45], [-7.09, -0.8, 36.35], [-4.03, -1.87, 36.29], [-3.98, -1.88, 33.1], [-7.16, -0.67, 33.37]], "relaxed_positions_A": [[-6.2, -3.36, 8.0], [-8.26, -4.46, 7.23], [-8.26, -5.9, 9.46], [-6.19, -1.58, 9.66], [-6.19, -2.98, 11.7], [-8.26, -4.36, 11.63], [-8.26, -5.93, 13.74], [-6.19, -1.6, 13.74], [-6.19, -2.96, 15.8], [-8.26, -4.33, 15.8], [-8.26, -5.93, 17.86], [-6.19, -1.6, 17.86], [-6.19, -2.96, 19.93], [-8.26, -4.33, 19.93], [-8.26, -5.93, 21.99], [-6.19, -1.6, 21.99], [-6.19, -2.96, 24.06], [-8.26, -4.33, 24.06], [-8.26, -5.84, 26.23], [-6.21, -1.65, 26.12], [-6.14, -2.98, 28.23], [-8.25, -4.35, 28.44], [-8.37, -6.38, 30.28], [-6.07, -1.77, 30.34], [-6.2, 2.57, 8.0], [-8.26, 1.47, 7.23], [-8.26, 0.03, 9.46], [-6.19, 4.35, 9.66], [-6.19, 2.94, 11.7], [-8.26, 1.56, 11.63], [-8.26, 0.0, 13.74], [-6.19, 4.33, 13.74], [-6.19, 2.96, 15.8], [-8.26, 1.6, 15.8], [-8.26, 0.0, 17.86], [-6.19, 4.33, 17.86], [-6.19, 2.96, 19.93], [-8.26, 1.6, 19.93], [-8.26, 0.0, 21.99], [-6.19, 4.33, 21.99], [-6.19, 2.96, 24.06], [-8.26, 1.6, 24.06], [-8.27, -0.03, 26.1], [-6.18, 4.38, 26.07], [-6.27, 3.0, 28.08], [-8.28, 1.6, 28.16], [-8.15, -0.33, 29.91], [-6.36, 4.02, 30.28], [-2.07, -3.36, 8.0], [-4.13, -4.46, 7.23], [-4.13, -5.9, 9.46], [-2.07, -1.58, 9.66], [-2.06, -2.98, 11.7], [-4.13, -4.36, 11.63], [-4.13, -5.93, 13.74], [-2.06, -1.6, 13.74], [-2.06, -2.96, 15.8], [-4.13, -4.33, 15.8], [-4.13, -5.93, 17.86], [-2.06, -1.6, 17.86], [-2.06, -2.96, 19.93], [-4.13, -4.33, 19.93], [-4.13, -5.93, 21.99], [-2.06, -1.6, 21.99], [-2.06, -2.96, 24.06], [-4.13, -4.33, 24.06], [-4.1, -5.93, 26.15], [-2.06, -1.61, 26.11], [-2.12, -2.97, 28.19], [-4.12, -4.39, 28.26], [-4.22, -6.02, 30.34], [-2.12, -1.75, 30.31], [-6.2, -9.29, 8.0], [-4.13, 1.47, 7.23], [-4.13, 0.03, 9.46], [-6.19, -7.51, 9.66], [-6.19, -8.91, 11.7], [-4.13, 1.56, 11.63], [-4.13, 0.0, 13.74], [-6.19, -7.53, 13.74], [-6.19, -8.89, 15.8], [-4.13, 1.6, 15.8], [-4.13, 0.0, 17.86], [-6.19, -7.53, 17.86], [-6.19, -8.89, 19.93], [-4.13, 1.6, 19.93], [-4.13, 0.0, 21.99], [-6.19, -7.53, 21.99], [-6.19, -8.89, 24.06], [-4.13, 1.6, 24.06], [-4.15, -0.02, 26.11], [-6.21, -7.48, 26.07], [-6.19, -8.82, 28.11], [-4.16, 1.71, 28.1], [-4.08, -0.15, 29.86], [-6.17, -7.74, 30.25], [-10.33, -3.36, 8.0], [-4.13, -10.39, 7.23], [-4.13, -11.83, 9.46], [-10.32, -1.58, 9.66], [-10.32, -2.98, 11.7], [-4.13, -10.29, 11.63], [0.0, 0.0, 13.74], [-10.32, -1.6, 13.74], [-10.32, -2.96, 15.8], [-4.13, -10.26, 15.8], [0.0, 0.0, 17.86], [-10.32, -1.6, 17.86], [-10.32, -2.96, 19.93], [-4.13, -10.26, 19.93], [0.0, 0.0, 21.99], [-10.32, -1.6, 21.99], [-10.32, -2.96, 24.06], [-4.13, -10.26, 24.06], [-4.13, -11.84, 26.11], [-10.32, -1.64, 26.12], [-10.24, -2.86, 28.29], [-4.09, -10.16, 28.16], [-8.33, 5.55, 29.65], [-10.29, -1.66, 30.46], [-11.23, -2.82, 48.68], [-8.14, -3.8, 48.77], [-8.13, -3.8, 45.67], [-11.24, -2.81, 45.64], [-11.24, -2.82, 42.55], [-8.14, -3.8, 42.55], [-8.14, -3.8, 39.44], [-11.24, -2.82, 39.44], [-11.24, -2.84, 36.4], [-8.08, -3.77, 36.27], [-8.28, -3.53, 33.13], [-3.09, -8.87, 33.43], [-9.17, 3.11, 48.68], [-6.07, 2.13, 48.77], [-6.06, 2.13, 45.67], [-9.17, 3.11, 45.64], [-9.17, 3.11, 42.55], [-6.07, 2.12, 42.55], [-6.07, 2.12, 39.44], [-9.17, 3.11, 39.44], [-9.17, 3.09, 36.38], [-6.02, 2.18, 36.32], [-6.11, 2.22, 33.19], [-9.12, 3.04, 33.39], [-2.97, 1.14, 48.68], [-12.27, -5.78, 48.77], [-12.26, -5.78, 45.67], [-2.98, 1.14, 45.64], [-2.98, 1.14, 42.55], [-12.27, -5.78, 42.55], [-12.27, -5.78, 39.44], [-2.98, 1.14, 39.44], [-3.02, 1.1, 36.3], [-12.28, -5.81, 36.36], [-12.33, -5.85, 33.33], [-3.09, 1.06, 33.08], [-9.17, -6.77, 48.68], [-6.07, -7.76, 48.77], [-6.06, -7.75, 45.67], [-9.17, -6.77, 45.64], [-9.17, -6.77, 42.55], [-6.07, -7.76, 42.55], [-6.07, -7.76, 39.44], [-9.17, -6.77, 39.44], [-9.13, -6.72, 36.33], [-6.1, -7.76, 36.35], [-6.04, -7.9, 33.3], [-8.97, -6.53, 33.15], [-5.04, -4.79, 48.68], [-10.2, 0.15, 48.77], [-10.19, 0.15, 45.67], [-5.04, -4.79, 45.64], [-5.04, -4.79, 42.55], [-10.2, 0.15, 42.55], [-10.2, 0.15, 39.44], [-5.04, -4.79, 39.44], [-5.04, -4.81, 36.32], [-10.25, 0.13, 36.38], [-10.16, 0.11, 33.35], [-4.87, -4.92, 32.84], [-7.1, -0.84, 48.68], [-4.01, -1.83, 48.77], [-4.0, -1.83, 45.67], [-7.11, -0.84, 45.64], [-7.11, -0.84, 42.55], [-4.01, -1.83, 42.55], [-4.01, -1.83, 39.44], [-7.11, -0.84, 39.44], [-7.09, -0.8, 36.36], [-4.04, -1.87, 36.28], [-3.96, -1.9, 33.13], [-7.18, -0.66, 33.34]], "largest_force_eV_per_A": 0.06}, "run_times": ["structure search with the learned potential PET-MAD and D3 (192 atoms): 300 s on 16 vCPUs (AMD EPYC).", "r²SCAN+rVV10 potentials and edges of a bulk crystal in our DFT code, 2 runs (2 to 4 atoms): 6 to 7 s each on 16 vCPUs (AMD EPYC, Intel Xeon).", "HSE06 band edges of a bulk crystal in our DFT code, 2 runs (2 to 4 atoms): 6 to 7 s each on 16 vCPUs (AMD EPYC).", "r²SCAN+rVV10 relaxation of a slab in our DFT code, 5 runs (72 to 192 atoms): 27 to 736 s each on 16 vCPUs (AMD EPYC).", "r²SCAN+rVV10 single point of a slab in our DFT code, 5 runs (72 to 192 atoms): 18 to 376 s each on 16 vCPUs (AMD EPYC, Intel Xeon)."]}